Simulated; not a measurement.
{"formula": "NbVSe5", "space_group": "P2_1/m", "property": "magnetic ground state among collinear orders", "method": {"name": "r²SCAN+rVV10", "program": "dft", "known_error": "On metals of V to Ni other than oxides and halides in our tests, it told rightly whether a magnet has a net moment or is an antiferromagnet in 82 of 96, made strong magnets' net moments 14% too large on average, and gave moments to 13 of 22 that have no magnetic order. Its competing phases and elements may have used any of our builds. Put on one zero, their energies agreed within 0.13 meV per atom in nine of ten, but about one magnetic run in fifty ended in another state."}, "notes": ["The moments are spins alone, and a site's is that within a sphere whose radius is about 0.4 of its atom's shortest bond.", "A label such as Se1 counts that element's sites, in the structure's order.", "The polarisation is averaged over about 0.1 eV.", "Moments that are too large can reverse the polarisation's sign, as they do in iron.", "In our tests, without rVV10, r²SCAN made most magnetic metals' net moments too large, a few by over half. A weak moment can be several times too large, and even a large one may not be real.", "Without a U, r²SCAN+rVV10 can turn an insulating sulfide or selenide with moments into a metal, as r²SCAN did GaV₄S₈ in our tests, though most such metals had no gap in HSE06 either."], "caution": "Some of these results are doubtful; see the notes after them.", "structure": {"cell": {"a": 9.221, "b": 3.509, "c": 10.412, "beta": 115.47}, "sites": [["Nb", "2e", 0.228, 0.25, 0.137], ["V", "2e", 0.9356, 0.25, 0.5945], ["Se", "2e", 0.2662, 0.25, 0.4119], ["Se", "2e", 0.5345, 0.25, 0.7423], ["Se", "2e", 0.6629, 0.25, -0.0076], ["Se", "2e", 0.8466, 0.25, 0.3388], ["Se", "2e", 0.9857, 0.25, 0.8637]], "relaxed_in": "r²SCAN+rVV10", "starting_structure": "a guess, made by putting other elements into another crystal's structure, and relaxing or resizing it with learned potentials"}, "values": {"magnetic_order": "ferromagnetic", "kind_of_order_is_decided_in_this_method": false, "net_moment_μB_per_formula_unit": 1.67, "magnetisation_T": 0.13, "site_moments_μB": {"Nb": 0.06, "V": 1.58, "Se1": -0.09, "Se4": -0.12}, "spin_polarisation_at_fermi_level_percent": 61, "list_of_orders": [{"order": "spins opposed in none of the V–V pairs at 3.22 Å, none at 7.61 Å and all at 8.20 Å", "energy_meV_per_magnetic_atom": -0.3}, {"order": "parallel spins", "energy_meV_per_magnetic_atom": 0}, {"order": "spins opposed in none of the V–V pairs at 3.22 Å, all at 7.61 Å and all at 8.20 Å", "energy_meV_per_magnetic_atom": 1.3}, {"order": "spins opposed in none of the V–V pairs at 3.22 Å, all at 7.61 Å and none at 8.20 Å", "energy_meV_per_magnetic_atom": 1.7}, {"order": "spins opposed in all of the V–V pairs at 3.22 Å, all at 7.61 Å and all at 8.20 Å", "energy_meV_per_magnetic_atom": 125}]}, "ground_state": {"method": "r²SCAN+rVV10", "program": "dft", "energy_above_hull_meV_per_atom": 0}, "notes_on_the_results": {"notes": ["By their coarse meshes of k-points, the list's energies can be several meV off.", "The magnetic order is undecided, since the lowest states are too close to rank with confidence. One of them has opposed spins and no net moment, and the values are for another.", "No state is clearly lower than this one, of those found from 16 collinear starts. The list's distances and energies, per V, are from rougher runs with fewer k-points, on the structure relaxed from parallel spins. With the two compared states relaxed and with the full k-points, the best other state lies 0.2 meV per V lower. That is so slight that parallel spins are shown by convention. The list leaves out further states, from +42 up."]}}